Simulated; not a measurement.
{"reaction": "Si(CH3)4 + HCOOH → Si(CH3)3(OCHO) + CH4", "what": "Protolysis in the gas: the HCOO of HCOOH takes the place of CH3 on Si, and that leaves with its H.", "about": "One reaction of two uncharged molecules in the gas. The first is a precursor for atomic layer or chemical vapour deposition, a fragment of one or the product of its earlier exchanges, and the other a co-reactant, etchant, by-product or radical that it may meet. Such reactions run where doses overlap, and are only analogues of those on a surface. The reaction was listed by rule, so the same pair may react faster in another way, and its molecules may never have been made. Each is taken as a monomer, though some, such as BH3 and many of Al's, dimerise. Formulas show which atoms are joined, and no multiple bonds.", "method": {"program": "PySCF 2.15.1, in Gaussian basis sets with density fitting. Elements beyond Kr have scalar-relativistic core potentials, and lighter ones no relativity.", "search": "The learned potential OrbMol-v2 searched each molecule's shapes, conformers and spins. It sought the path from random guesses with the bonds half made, and by drawing the free molecules together, and followed each saddle down on both sides. Isomers of one complex are taken to interconvert freely.", "structures": "The lowest few forms of each molecule and the lowest path's saddles were relaxed in ωB97X-D3(BJ), in def2-TZVP with def2-SVP on C and H. So were that path's intermediates, and the reactants' complex and the deepest one where the potential binds them by over 34 kJ/mol, in one whole spin. That functional also gave the harmonic vibrations (by finite differences), the dipoles, the Mayer bond orders and the Hirshfeld charges, whose free atoms are spherical, spin-restricted Hartree–Fock ones.", "energies": "Single points on those structures in def2-TZVPD, with no counterpoise correction. ωB97M-V is the main method, and each molecule has the spin that is lowest in it. Open shells are unrestricted, and so is a singlet saddle, pair's complex or molecule with a partly filled d shell, where ωB97X-D3(BJ) finds that lower. Those states were tested for stability only in that functional, from which the others start. The d⁰ molecules of Cr, Ru and Os were tested too, unless a doubt says otherwise, but are taken as open shells only where all four functionals prefer that by 8 kJ/mol or more, since exact exchange favours it. Other singlet molecules are restricted and untested. r²SCAN has no exact exchange, and usually puts barriers too low. Spin–orbit coupling is left out, but for the levels of free O, OH and halogen atoms, which are from separate first-order PBE0 runs in our DFT code.", "CCSD(T)": "On restricted Hartree–Fock orbitals with a frozen core, in def2-TZVPP, plus MP2's change on going to def2-QZVPP. It isn't extrapolated to a complete basis. Transition metals' outer s and p shells, and the d shells of Ga to Br and In to I, are correlated in these valence bases with no counterpoise correction, which overbinds their saddles and complexes (by up to 26 kJ/mol, or 39%, in a few tests in MP2).", "thermal_terms": "Ideal gases at 1 bar, of rigid rotors with unscaled harmonic vibrations, each in one conformer. The entropy of modes under about 100 cm⁻¹ is damped by Grimme's formula. All the methods share these terms.", "rates": "Transition-state theory from the free reactants over each saddle, with Eckart's tunnelling. That is in series with their meeting, as hard spheres 5 Å across, and with the products' parting, by detailed balance with such a meeting (or for a single product, with its falling apart at kT/h). They're forward rates, in the limit of high pressure, with any complex in a steady state. An error of 10 kJ/mol changes one eightfold at 300 °C. The shared entropies' error can be tenfold too, and isn't in the spread."}, "known_errors": ["Against measurements on small molecules, ωB97M-V missed three of our five marks. Its reaction enthalpies are off by 7 kJ/mol on average (8%) in 27 cases with no transition metal, which passed, and by 20 (24%) in 14 with one, which missed. Its 16 rates of abstraction are off threefold on average, which passed. Its 12 other rates are off twentyfold, and their changes between like cases by 106%, which missed. The worst are its only two of transition metals: Ti(NMe2)4 with NH3 is ten million times too slow, for no known reason, and Fe(CO)4 with H2, which changes spin, 20,000 times too fast. Its 20 activation energies are off by 7 kJ/mol (42%), which missed. In that order CCSD(T), which lacks that Ti case, is off by 6%, 16%, elevenfold, eightfold and 21%. Four more cases have no calculated rate. Nearly all the rates are of silanes and germanes, and none is of Mo, W, Ru, Rh or Ir, nor of an exchange between centres, a silylation, an addition to an oxo or a transfer of O.", "In 47 random cases with a rate, most of them small, a separate search from other random starts gave one over ten times higher in 1 (2%), by 300,000 times, and over ten times lower in 2.", "DFT refines only the potential's lowest saddle for a stage, unless that fails. "], "molecules": {"Si(CH3)4": {"spin": "singlet", "reacting_bonds": ["Si–C 1.88 Å, order 1.12"], "charges_e": ["Si +0.39"], "dipole_D": 0.0, "symmetry_number": 12}, "HCOOH": {"spin": "singlet", "reacting_bonds": ["H–O 0.97 Å, order 0.95"], "dipole_D": 1.52, "symmetry_number": 1}, "Si(CH3)3(OCHO)": {"spin": "singlet", "reacting_bonds": ["Si–O 1.72 Å, order 0.92; summed over that group's 2 donor atoms, 0.98"], "charges_e": ["Si +0.45"], "dipole_D": 2.05, "symmetry_number": 1}, "CH4": {"spin": "singlet", "reacting_bonds": ["H–C 1.10 Å, order 1.00"], "dipole_D": 0.0, "symmetry_number": 12}}, "reaction_enthalpy_at_298_K_kJ_mol": {"ωB97M-V": -109.7, "PW6B95-D3(BJ)": -111.4, "PBE0-D3(BJ)": -101.8, "r²SCAN-D4": -110.9, "CCSD(T)": -109.8, "range": "9.6 kJ/mol, 9% of their mean size", "signs": "agree"}, "of_which_zero_point_kJ_mol": -3.0, "reaction_entropy_at_298_K_J_mol_K": -7.6, "ωB97M-V_reaction_free_energy_at_1_bar_kJ_mol": {"100 °C": -106.5, "200 °C": -105.2, "300 °C": -103.8, "400 °C": -102.3}, "paths": [{"whole_spin": "singlet", "tries": 128, "path": "The lowest found. A lower one may exist.", "stages": [{"saddle_between": "the reactants' complex and the products' complex, by descents on the potential, whose saddle is like this one", "imaginary_mode_cm-1": "1076i", "enthalpy_over_the_free_reactants_at_298_K_kJ_mol": {"ωB97M-V": 165.4, "PW6B95-D3(BJ)": 164.4, "PBE0-D3(BJ)": 160.1, "r²SCAN-D4": 149.8, "CCSD(T)": 175.8, "range": "26.0 kJ/mol, 16% of their mean size", "signs": "agree"}, "of_which_zero_point_kJ_mol": -2.9, "entropy_at_298_K_J_mol_K": -163.2, "parting": ["Si–C 2.14 Å, order 0.62", "H–O 1.38 Å, order 0.35"], "forming": ["Si–O 2.23 Å, order 0.40; summed over that group's 2 donor atoms, 0.42", "H–C 1.29 Å, order 0.51"], "other_bonds_between_the_two": ["Si–H 2.06 Å, order 0.12"], "charge_on_the_first_reactants_atoms_e": 0.17, "structure_Å": "C 0.00 0.00 0.00; H -0.96 0.34 0.41; H 0.53 0.89 -0.37; H 0.59 -0.45 0.81; Si -0.27 -1.13 -1.46; C -0.84 0.12 -2.77; H -1.07 -0.34 -3.75; H -1.72 0.70 -2.45; H -0.02 0.84 -2.93; C -2.10 -2.19 -1.80; H -2.86 -1.52 -2.21; H -1.45 -2.53 -2.62; H -2.55 -3.12 -1.44; C 1.20 -1.97 -2.25; H 1.58 -1.38 -3.11; H 0.94 -2.98 -2.61; H 2.01 -2.10 -1.52; O 0.00 -2.80 -0.01; C -0.88 -2.83 0.88; H -0.71 -3.47 1.78; O -1.96 -2.18 0.82; H -1.93 -1.93 -0.54"}]}], "rates": {"°C": [100, 200, 300, 400], "log10_rate_constant_cm3_per_molecule_and_s": {"ωB97M-V": [-37.8, -32.9, -29.6, -27.3], "PW6B95-D3(BJ)": [-37.6, -32.8, -29.5, -27.2], "PBE0-D3(BJ)": [-37.0, -32.3, -29.1, -26.9], "r²SCAN-D4": [-35.6, -31.2, -28.2, -26.1], "CCSD(T)": [-39.2, -34.0, -30.6, -28.1], "range": [3.6, 2.8, 2.4, 2.0]}, "ωB97M-V_log10_chance_per_collision": [-28.4, -23.5, -20.3, -18.0], "ωB97M-V_limited_at_300_°C_by": "a saddle", "ωB97M-V_tunnelling_factor_at_the_highest_saddle": [2.3, 1.6, 1.4, 1.3]}, "run_times": ["search over shapes, conformers and spins, with the learned potential OrbMol-v2, 4 runs (5 to 17 atoms): 9 to 114 s each on 4 vCPUs (AMD EPYC, Intel Xeon).", "ωB97X-D3(BJ) relaxations and vibrations, and single points in four functionals, in PySCF, 2 runs (17 atoms): 282 to 462 s each on 8 vCPUs (AMD EPYC).", "ωB97X-D3(BJ) relaxations and vibrations, and single points in four functionals, in PySCF, 2 runs (5 atoms): 15 to 63 s each on 4 vCPUs (AMD EPYC).", "search for a reaction's path, with the learned potential OrbMol-v2, 2 runs (22 atoms): 530 to 904 s each on 16 vCPUs (AMD EPYC, Intel Xeon).", "ωB97X-D3(BJ) saddle search and vibrations, and single points in four functionals, in PySCF (22 atoms): 1,359 s on 8 vCPUs (AMD EPYC).", "CCSD(T) in a triple-zeta basis, and MP2 in that and a quadruple-zeta one, in PySCF (22 atoms): 3,389 s on 32 vCPUs (AMD EPYC).", "CCSD(T) in a triple-zeta basis, and MP2 in that and a quadruple-zeta one, in PySCF, 2 runs (17 atoms): 1,135 to 1,996 s each on 16 vCPUs (AMD EPYC, Intel Xeon).", "CCSD(T) in a triple-zeta basis, and MP2 in that and a quadruple-zeta one, in PySCF, 2 runs (5 atoms): 7 to 26 s each on 4 vCPUs (AMD EPYC)."]}